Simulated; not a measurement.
{"property": "how strain changes a point defect's energies", "host": "α-quartz", "formula": "SiO2", "defect": "Mg on a site of Si paired with an interstitial K", "symbol": "Mg_Si–K_i", "method": "Plane-wave PAW DFT, in a supercell of 144 sites with one k-point away from Γ, Gaussian smearing of 0.01 eV and no symmetry, at 0 K and without vibrations, dispersion or spin–orbit coupling. Each charge starts from its own lowest site, structure and spin, which a search of many sites, rebonded shapes and random moves had found in r²SCAN and HSE06, without strain and with an older build. HSE06 relaxed the atoms to 0.005 eV/Å without strain, and to 0.01 at each strain of the series. DD-r²SCAN and r²SCAN each moved the atoms again, without strain. Each method has its own lattice and elastic constants, and its cutoff's middle is 510 eV in HSE06, 570 eV in DD-r²SCAN and 570 eV in r²SCAN. DD-r²SCAN is a dielectric-dependent global hybrid on r²SCAN, whose 41.7% of exact exchange is the inverse of r²SCAN's optical permittivity. G₀W₀ gives only the slope of the host's gap, on r²SCAN's orbitals and lattice and among 4×4×2 k-points, and warned that its gap or screening isn't converged. Each relaxed cell was searched for lower electronic states, with an open shell's net spin held. A strained one starts from the unstrained structure and magnetic order, so another form may come lower under strain. Dipoles come from the stress less the perfect supercell's, averaged over the defect's own symmetry. Charged formation energies have Kumagai and Oba's correction, with r²SCAN's static permittivity and its slope in the strain. Their dipoles take the band edge's own slope, in place of the program's estimated offset.", "known_error": "Against measurements, and as a share of their mean size, HSE06 missed the volumes of 12 dopants in Si, Ge, GaAs and diamond by 20% on average, the pressure shifts of 16 levels in Si, Ge, GaAs and InP by 19%, and the traceless dipoles of 6 defects in Si and diamond by 26%, with every clear sign right. Most of those levels' shifts are largely the band's own. No other host was checked, and so no oxide or nitride.", "definitions": "Strain and stress are positive in tension. The conventional cell's a lies along x and its b in the plane of x and y, and tensors are listed as xx, yy, zz, yz, xz and xy. The elastic dipole is minus the formation energy's slope in the strain, with the atoms' chemical potentials fixed. The relaxation volume is that energy's slope in the pressure, where 1 Å³ is 6.24 meV/GPa. It's the crystal's change of volume at a fixed number of sites. An atom's listed neighbours are only its nearest, and may leave out bonds that are over about a tenth longer. A charged defect's values depend on where its electrons go, and have the Fermi level tied to the valence band's top unless they name the conduction band. Where a strain splits either edge, dipoles and slopes take its mean, while the series takes the highest valence state and the lowest conduction one. Under biaxial strain the crystal is a film on the named plane with a free face, and under uniaxial stress a bar along the named direction with free sides, both by linear elasticity. Slopes are for the printed orientation under each equivalent plane or direction. The series takes at each sign the one that lowers the energy most, as if the defect could turn. Each charge is oriented and turned by itself, so the difference of two charges' printed slopes needn't be a level's. The values hold only for the printed form and its copies under the host's symmetry. Any form on an unlike site or along an unlike bond wasn't strained, though it can lie close in energy and have slopes of the other sign.", "notes": ["In this host relaxation volumes, and the slopes that follow from them, can depend on the supercell's size. In r²SCAN a larger supercell changed 5 of 14 tested states' relaxation volumes in this host by 12 to 26%.", "A charged state's volume from the pressure series' energies is rough in this host. A level that involves a strongly relaxed state can depend on the cell. ", "By the search it can also take the charge +1, at which it wasn't strained.", "All the methods share a supercell and k-point that needn't have the host's symmetry. Where an unpaired electron has nearly equal orbitals to choose from, that can pick one or turn the dipole.", "In HSE06 even the far atoms around the charge 0 moved by a mean 0.13 Å, so its dipole probably depends on the supercell.", "At a biaxial strain of +2% in HSE06, the charge 0 may have changed its form, as an atom moved 0.33 Å.", "In HSE06 even the far atoms around the charge -1 moved by a mean 0.13 Å, so its dipole probably depends on the supercell."], "host_crystal": {"space_group": "P3_221", "a_b_c_Å": {"HSE06": [4.982, 4.982, 5.467], "DD-r²SCAN": [4.904, 4.904, 5.392], "r²SCAN": [4.919, 4.919, 5.416]}, "volume_per_atom_Å3": {"HSE06": 13.06, "DD-r²SCAN": 12.48, "r²SCAN": 12.61}, "bulk_modulus_GPa": {"HSE06": 32, "DD-r²SCAN": 36, "r²SCAN": 38}, "elastic_constants_in_HSE06_GPa": {"C11": 87, "C12": -3, "C13": 7, "C14": 20, "C24": -20, "C33": 94, "C44": 55, "C56": 20, "C66": 45}, "band_gap_eV": {"HSE06": 7.7, "DD-r²SCAN": 10.63, "r²SCAN": 6.61}, "gap_under_pressure_meV_per_GPa": {"HSE06": 105.0, "DD-r²SCAN": 129.0, "r²SCAN": 93.1, "G₀W₀": 77.2}, "dipole_to_add_per_unit_charge_for_the_conduction_band_in_HSE06_eV": [3.5, 3.5, 3.0, 0.0, 0.0, 0.0]}, "states": [{"charge": 0, "net_spin_μB": 1, "structure_in_HSE06": {"point_group_within_0.04_Å": "1", "in_words": "One Mg has 4 O at 1.83 to 1.95 Å, and lies 0.51 Å from a site of Si, which in the perfect crystal has 4 neighbours at a mean 1.61 Å. One K lies between the sites, with 6 O at 2.49 to 2.82 Å, 1 Mg at 2.73 Å, 2 O at 3.00 to 3.01 Å, 3 Si at 3.04 to 3.16 Å and 3 Si at 3.32 to 3.49 Å. One O lies between the sites, with 1 Si at 1.58 Å and 1 Mg at 1.95 Å. A site of O, which in the perfect crystal has 2 neighbours at a mean 1.61 Å, is empty, with 1 Si at 1.83 Å and 1 Mg at 2.08 Å from its middle. A site of O, which in the perfect crystal has 2 neighbours at a mean 1.61 Å, is empty, with 1 Mg at 1.27 Å and 1 Si at 1.95 Å from its middle. In all, the count of empty sites is 2, and that of guests and atoms off their own sites 4. The host's other largest moves are O by 0.64 Å, Si by 0.43 Å, O by 0.42 Å and O by 0.39 Å. The largest moments, in μB, are 0.73 on O and 0.12 on O.", "nearest_atoms_Å": ["Mg -0.33 -0.68 -0.56", "O 0.47 0.67 0.59", "K -1.99 0.96 0.83", "O 1.47 -1.10 -1.12", "Si 0.96 1.79 1.58", "Si 2.27 -0.19 -2.25", "O -1.36 -1.77 0.49", "O -1.57 0.24 -1.64", "O -0.33 2.65 2.20", "O -3.81 2.71 0.60", "O 1.93 2.84 0.85", "O -3.80 1.16 2.75", "O -3.16 -1.35 2.38", "O -4.03 -0.40 -0.89", "Si -4.76 1.93 1.66", "Si -3.25 -0.19 3.49", "Si -3.02 -0.07 -2.15", "Si -2.15 -2.43 1.65", "Si -3.18 3.96 -0.22", "O -1.04 5.20 2.44"]}, "Bader_charges_and_volumes_in_HSE06": "Mg +1.76 e and 4.9 Å³; K +0.84 e and 16.4 Å³; O -1.56 e and 18.9 Å³; the perfect host's O -1.68 e and 18.2 Å³; the perfect host's Si +3.35 e and 2.7 Å³", "elastic_dipole_eV": {"HSE06": [16.2, 5.9, 5.2, 0.0, -2.2, 3.4], "DD-r²SCAN": [17.7, 8.3, 7.6, 0.6, -1.9, 3.2], "r²SCAN": [18.2, 7.1, 6.3, -1.8, -1.5, 2.8]}, "relaxation_volume_Å3": {"HSE06": 47.1, "DD-r²SCAN": 51.0, "r²SCAN": 45.8}, "slopes_of_the_formation_energy": {"meV_per_%_of_biaxial_strain": {"(0 0 1)": {"HSE06": -214, "DD-r²SCAN": -248, "r²SCAN": -238}}, "meV_per_%_of_strain_under_uniaxial_stress": {"[1 0 0]": {"HSE06": -156, "DD-r²SCAN": -157, "r²SCAN": -171}, "[1 1 0]": {"HSE06": -114, "DD-r²SCAN": -119, "r²SCAN": -97}, "[0 1 0]": {"HSE06": -37, "DD-r²SCAN": -41, "r²SCAN": -30}}}}, {"charge": -1, "net_spin_μB": 0, "structure_in_HSE06": {"point_group_within_0.1_Å": "1", "in_words": "One Mg has 4 O at 1.85 to 1.95 Å, and lies 0.57 Å from a site of Si, which in the perfect crystal has 4 neighbours at a mean 1.61 Å. One K lies between the sites, with 6 O at 2.44 to 2.81 Å, 1 Mg at 2.78 Å, 2 O at 2.98 to 2.99 Å and 6 Si at 3.05 to 3.43 Å. One O lies between the sites, with 1 Si at 1.55 Å and 1 Mg at 1.94 Å. A site of O, which in the perfect crystal has 2 neighbours at a mean 1.61 Å, is empty, with 1 Si at 1.89 Å and 1 Mg at 2.02 Å from its middle. A site of O, which in the perfect crystal has 2 neighbours at a mean 1.61 Å, is empty, with 1 Mg at 1.10 Å and 1 Si at 1.87 Å from its middle. A site of O, which in the perfect crystal has 2 neighbours at a mean 1.61 Å, is empty, with 1 Si at 1.48 Å and 1 Si at 1.73 Å from its middle. In all, the count of empty sites is 3, and that of guests and atoms off their own sites 5. The host's other largest moves are O by 0.63 Å, O by 0.46 Å, O by 0.43 Å and Si by 0.41 Å.", "nearest_atoms_Å": ["Mg -0.56 -1.32 -0.68", "O 0.02 0.10 0.51", "K -2.40 0.26 0.68", "O 0.99 -1.97 -1.45", "O 1.48 2.29 0.82", "Si 0.51 1.20 1.50", "Si 1.62 3.42 -0.29", "Si 1.76 -1.02 -2.40", "O -1.74 -2.39 0.31", "O -1.93 -0.43 -1.75", "O -0.78 2.04 2.12", "O -4.22 2.03 0.46", "O 1.74 4.83 0.48", "O -4.23 0.47 2.60", "O 2.03 -1.80 -3.81", "O -3.55 -2.03 2.20", "O -4.43 -1.08 -1.05", "Si -3.67 -0.89 3.33", "Si -5.18 1.23 1.51", "Si -3.37 -0.75 -2.28"]}, "Bader_charges_and_volumes_in_HSE06": "Mg +1.76 e and 4.9 Å³; K +0.84 e and 16.3 Å³; O -1.65 e and 19.4 Å³", "elastic_dipole_eV": {"HSE06": [17.6, 6.7, 7.8, 3.1, -5.5, 3.4], "DD-r²SCAN": [19.6, 9.1, 9.3, 3.1, -4.8, 3.8], "r²SCAN": [19.7, 9.7, 9.6, 2.5, -4.1, 3.6]}, "relaxation_volume_Å3": {"HSE06": 54.7, "DD-r²SCAN": 57.6, "r²SCAN": 55.9}, "relaxation_volume_with_the_Fermi_level_at_the_conduction_band_Å3": {"HSE06": 37.9, "DD-r²SCAN": 36.9, "r²SCAN": 41.0}, "slopes_of_the_formation_energy": {"meV_per_%_of_biaxial_strain": {"(0 0 1)": {"HSE06": -232, "DD-r²SCAN": -272, "r²SCAN": -272}}, "meV_per_%_of_strain_under_uniaxial_stress": {"[1 0 0]": {"HSE06": -156, "DD-r²SCAN": -164, "r²SCAN": -162}, "[1 1 0]": {"HSE06": -137, "DD-r²SCAN": -147, "r²SCAN": -138}, "[0 1 0]": {"HSE06": -40, "DD-r²SCAN": -38, "r²SCAN": -40}}}}], "levels": [{"transition": "(0/-1)", "above_the_valence_band_eV": {"HSE06": 2.18, "DD-r²SCAN": 4.05, "r²SCAN": 1.58}, "growth_of_its_distance_from_the_valence_band_meV_per_GPa": {"HSE06": 48, "DD-r²SCAN": 41, "r²SCAN": 63}, "growth_of_its_distance_from_the_conduction_band_meV_per_GPa": {"HSE06": 57, "DD-r²SCAN": 88, "r²SCAN": 30}}], "agreement_of_the_methods": "Each of the defect's volumes and slopes has 3 methods. Of the 13 that aren't close to zero, they agree on every sign, and their range is a median 10% of the largest size. They agree on the order of the charges' volumes.", "series_in_HSE06": {"hydrostatic_pressure": {"volume_change_%": [-1.5, 0.0, 1.5], "pressure_GPa": [0.52, 0.0, -0.45], "band_gap_eV": [7.754, 7.702, 7.649], "charge_0": {"change_in_formation_energy_meV": [146, 0, -134], "mean_distance_from_Mg_to_its_4_nearest_O_Å": [1.896, 1.898, 1.9], "mean_distance_from_K_to_its_5_nearest_O_Å": [2.596, 2.602, 2.606]}, "charge_-1": {"change_in_formation_energy_meV": [172, 0, -157], "mean_distance_from_Mg_to_its_4_nearest_O_Å": [1.902, 1.905, 1.908], "mean_distance_from_K_to_its_4_nearest_O_Å": [2.544, 2.552, 2.557]}, "(0/-1)_above_the_valence_band_eV": [2.203, 2.177, 2.153]}, "biaxial_strain_on_(0 0 1)": {"strain_%": [-2.0, -1.0, 0.0, 1.0, 2.0], "stress_GPa": [-1.82, -0.88, 0.0, 0.78, 1.53], "volume_change_per_unit_strain": 1.85, "band_gap_eV": [7.834, 7.768, 7.702, 7.633, 7.55], "rise_of_the_valence_top_beyond_its_mean_slope_meV": [-1, -1, 0, 4, 21], "charge_0": {"change_in_formation_energy_meV": [460, 222, 0, -205, -391], "mean_distance_from_Mg_to_its_4_nearest_O_Å": [1.891, 1.894, 1.898, 1.901, 1.905], "mean_distance_from_K_to_its_5_nearest_O_Å": [2.594, 2.599, 2.602, 2.601, 2.595]}, "charge_-1": {"change_in_formation_energy_meV": [508, 244, 0, -220, -416], "mean_distance_from_Mg_to_its_4_nearest_O_Å": [1.896, 1.9, 1.905, 1.909, 1.914], "mean_distance_from_K_to_its_4_nearest_O_Å": [2.527, 2.542, 2.552, 2.557, 2.554]}, "(0/-1)_above_the_valence_band_eV": [2.225, 2.199, 2.177, 2.161, 2.151]}, "uniaxial_stress_along_[1 0 0]_unless_another_is_named": {"strain_%": [-1.0, 0.0, 1.0], "stress_GPa": [-0.8, 0.0, 0.8], "volume_change_per_unit_strain": 0.89, "band_gap_eV": [7.733, 7.702, 7.657], "rise_of_the_valence_top_beyond_its_mean_slope_meV": [0, 0, 13], "charge_0": {"direction": ["[0 1 0]", null, "[1 0 0]"], "change_in_formation_energy_meV": [41, 0, -155], "mean_distance_from_Mg_to_its_4_nearest_O_Å": [1.898, 1.898, 1.902], "mean_distance_from_K_to_its_5_nearest_O_Å": [2.602, 2.602, 2.597]}, "charge_-1": {"direction": ["[0 1 0]", null, "[1 0 0]"], "change_in_formation_energy_meV": [44, 0, -167], "mean_distance_from_Mg_to_its_4_nearest_O_Å": [1.905, 1.905, 1.909], "mean_distance_from_K_to_its_4_nearest_O_Å": [2.551, 2.552, 2.553]}, "(0/-1)_above_the_valence_band_eV": [2.18, 2.177, 2.166]}}, "run_times": ["HSE06 relaxation and search for lower states of the perfect supercell, in the DFT code (144 atoms): 24 s on one H200.", "HSE06 relaxation and search for lower states, in the DFT code, 2 runs (145 atoms): 31 to 35 s each on one H100.", "HSE06 relaxations and searches for lower states under strain of the perfect supercell, in the DFT code (144 atoms): 37 s on one H100.", "HSE06 relaxations and searches for lower states under strain of the perfect supercell, in the DFT code, 3 runs (144 atoms): 38 to 68 s each on one H200.", "HSE06 relaxations and searches for lower states under strain, in the DFT code, 2 runs (145 atoms): 149 to 223 s each on one H100.", "DD-r²SCAN relaxation and search for lower states of the perfect supercell, in the DFT code (144 atoms): 47 s on one H200.", "DD-r²SCAN relaxation and search for lower states, in the DFT code, 2 runs (145 atoms): 37 to 55 s each on one H100.", "r²SCAN relaxation and search for lower states of the perfect supercell, in the DFT code (144 atoms): 97 s on 8 vCPUs (AMD EPYC).", "r²SCAN relaxation and search for lower states, in the DFT code, 2 runs (145 atoms): 142 to 306 s each on 8 vCPUs (AMD EPYC 9755)."]}